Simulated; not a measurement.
{"formula": "Sc5Rh6Sn", "space_group": "Immm", "property": "Bader charges", "method": {"name": "r²SCAN, with Bader's analysis of the density", "program": "our DFT code", "known_error": "In our tests on over 100 crystals, our DFT code's and VASP's mean charges of an element differed by 0.01 e in the median, and by about 0.3 e at most, in perchlorates, where our DFT code's match a calculation with all the electrons."}, "notes": ["Sites are numbered by element in the order of the structure's list, and are given only where an element's atoms differ by 0.05 e or more.", "A Bader charge is not an oxidation state: in a salt it's usually smaller, and in an alloy it also counts how the atoms share the space.", "Our own script averages the atoms' charges, and gives any maximum of the density on a bond between two like atoms of a non-metal or metalloid to those atoms.", "Electrons between the atoms, as in an electride, count as an atom's unless the density has a maximum there.", "The values leave out spin–orbit coupling."], "structure": {"cell": {"a": 4.537, "b": 6.414, "c": 13.592}, "sites": [["Sc", "2a", 0, 0, 0], ["Sc", "4i", 0, 0, 0.3377], ["Sc", "4j", 0.5, 0, 0.1687], ["Rh", "4h", 0, 0.2561, 0.5], ["Rh", "8l", 0, 0.2479, 0.1674], ["Sn", "2d", 0.5, 0, 0.5]], "relaxed_in": "r²SCAN", "starting_structure": "a guess, made by putting other elements into another crystal's structure, and relaxing or resizing it with learned potentials"}, "values": {"mean_charges_e": {"Sc": 1.58, "Rh": -1.37, "Sn": 0.31}, "charges_of_unlike_sites_e": {"Rh1": -1.29, "Rh2": -1.41}, "mean_basin_volumes_Å3": {"Sc": 10.0, "Rh": 21.7, "Sn": 17.7}}, "ground_state": {"method": "r²SCAN", "program": "our DFT code", "energy_above_hull_meV_per_atom": 10, "magnetic_order": "none"}, "run_times": {"this_property": ["Our DFT code, r²SCAN single point with Bader charges (12 atoms, 480 k-points): 20 s on 16 vCPUs (Intel Xeon)."]}}